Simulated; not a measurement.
{"property": "local vibrational modes of a defect", "host": "Hf₀.₅Zr₀.₅O₂ in hafnia's polar orthorhombic form, with Hf and Zr in alternate (001) planes", "formula": "HfZrO4", "defect": "Ga on a site of Hf paired with N on a site of O", "symbol": "Ga_Hf–N_O", "charge": "+2", "space_group_of_the_host": "Pc", "series": ["Local modes of N on a site of O paired with another defect, in Hf₀.₅Zr₀.₅O₂ in hafnia's polar orthorhombic form, with Hf and Zr in alternate (001) planes", "Local modes of Ga_Hf–N_O in Hf₀.₅Zr₀.₅O₂ in hafnia's polar orthorhombic form, with Hf and Zr in alternate (001) planes, by charge", "Local modes of Ga_Hf–N_O(+2) across hosts"], "method": "Every value is calculated by DFT, and not measured, in the plane-wave PAW program VASP 6.6.1, and is in the meta-GGA r²SCAN unless it's under another method's name. The cell has 96 sites, on the lattice of r²SCAN in our DFT code, with one mean-value k-point, a cutoff of 500 eV and the PAW files Ga_d_GW, Hf_sv_GW, N_GW_new, O_GW_new and Zr_sv_GW. Its charge has a uniform background, and its forces no correction for that. Each run began with a rough one in PBEsol, from neutral atoms, whose mismatch in charge can set off a BRMIX warning there. The form and spin that it starts from were the lowest at this charge in HSE06, in a search of many sites, shapes and spins in our DFT code, on an earlier build, in which this charge is stable for some Fermi levels. That leaves out states whose carrier spreads into the host's bands. Such a search misses a lower form in about 4% of cases. r²SCAN relaxed that start, and moved the light atom (N#1) by ±0.02 Å along three axes. The other force constants began as the perfect supercell's in r²SCAN, with guessed springs for new bonds. Those that a local mode needs were then calculated, by further moves along it, until at least 95% of it lay along calculated moves. That analysis is by our own code. To compare methods, the screened hybrid HSE06 and the GGAs PBEsol and RPBE were each set to relax the defect in that cell, and to move it there along the highest of those modes, up to three (only the highest of a degenerate set), allowing for a small change in their shape. All keep that one lattice. Each method's own would change its values. There is no dispersion term, spin–orbit coupling, temperature or zero-point expansion of the lattice.", "lab_check": "For modes of heavier atoms, r²SCAN passed a check against 45 measured lines in semiconductors, with none in an oxide. It found no mode for one. Its harmonic values of the rest were 2.0% off on average and 9% at worst, and its changes between defects in one host were 8% off, with the right sign in 269 of the 270 that were over 3%. HSE06 was about 2% off, and PBEsol and RPBE 3 to 4% too low. Over both H and heavier atoms, 45 isotope shifts were 4.6% off. Most of the measured lines were read in abstracts, reviews and tables, and no mode in a gap of the host's bands was among them.", "known_error": "In 95 defects in oxides, nitrides and other crystals with wide gaps, a cell of about twice this size changed local modes by 0.5% on average and 2.6% at most, but for one that relaxed otherwise. A 2×2×2 k-mesh changed those of about 120 defects by 0.2% on average and 3% at most. Harder PAW files at 950 eV changed 115 defects' modes by 0.5% on average and 7% at most. Moving every atom changed three defects' by at most 0.2%. A mode near a band's edge can count as local in one cell and not in another, and one can be missed if it's weakly localised, above all in a gap, or if it lies mostly on a displaced neighbour. Under 1,000 cm⁻¹ HSE06's values, which come from its forces, are now and then rough. ", "definitions": "A local mode here lies outside the perfect crystal's phonon bands (over 1% above their top, or in a gap and 2.5% clear of them), and has at least 30% of its kinetic energy on the light atoms and their neighbours. The defect's other atoms may have modes of their own, which are given apart, and only where they were calculated and lie over 2% above the bands. The point group is that of the atoms within about 3 Å of the defect, to 0.05 Å. Modes that it makes degenerate are given as one, at their mean, since the cell's shape and its k-points can split them, and can lower the point group too. Wavenumbers are harmonic unless they're called anharmonic, and are for each element's commonest isotope. Whether a mode shows in infrared absorption or Raman scattering isn't calculated. A light atom's force constants and own wavenumbers are with every other atom held, along its three principal axes, and aren't lines of a spectrum. Its quartiles are those of the wavenumbers among which its kinetic energy along that axis is shared once all atoms move. Inside the host's bands these are rough, since they rest mostly on the perfect crystal's force constants, and are no sharp lines. A small v is a vacancy.", "notes": ["In the search this charge was stable over less than 0.15 eV of Fermi levels in HSE06 and not stable in r²SCAN, so it may not occur in equilibrium."], "structure_in_r²SCAN": {"shape": "One Ga lies 0.53 Å from a 7-fold site of Hf, with 4 O at 1.85 to 2.02 Å and 1 N at 1.96 Å. One N lies between the sites, with 2 O at 1.43 to 1.47 Å, 1 Ga at 1.96 Å and 2 Zr at 2.42 to 2.83 Å. A 4-fold site of O is empty, 2.50 Å from the Ga and 1.53 Å from the N. Those two atoms are 1.96 Å apart.", "point_group": "C1", "atoms_Å": {"N#1": "0.000 0.000 0.000", "O#2": "0.389 1.161 0.746", "O#3": "1.214 -0.824 0.047", "Ga#4": "-0.076 0.596 -1.865", "Zr#5": "-0.289 -1.982 1.364", "Zr#6": "2.415 0.565 1.352"}, "largest_force_left_eV/Å": 0.009}, "electrons_in_r²SCAN": {"net_spin_μB": 0, "least_gap_within_one_spin_at_the_k_point_eV": 3.85, "energies_of_other_net_spins_above_it_unrelaxed_eV": {"2 μB": 3.78}}, "top_of_the_host's_phonon_bands_in_r²SCAN": "784 cm⁻¹, from the force constants of a perfect cell of 144 sites. Those lack the long-range field of the longest longitudinal optical waves, which may lie higher, or in a gap. Without that field a gap among the optical bands can also close, and a mode in it then isn't listed.", "local_modes": [{"r²SCAN_wavenumber_cm⁻¹": 945, "degeneracy": 1, "lies": "21% above the host's phonon bands", "shares_of_its_kinetic_energy": {"N#1": 0.6, "O#2": 0.26, "O#3": 0.13}, "moves_for_a_longest_of_1": {"N#1": "-0.72 -0.27 -0.64", "O#2": "0.29 0.42 0.35", "O#3": "0.40 -0.13 0.09"}, "changes_of_bonds_with_those_moves": {"N#1–O#2": 1.35, "N#1–O#3": 0.87, "N#1–Ga#4": -0.59, "N#1–Zr#6": 0.98}, "isotopes_in_r²SCAN": [{"change": "¹⁵N in place of ¹⁴N at N#1", "wavenumber_cm⁻¹": 926, "shift_cm⁻¹": -18.7}, {"change": "¹⁸O in place of ¹⁶O at O#2", "wavenumber_cm⁻¹": 932, "shift_cm⁻¹": -13.2}], "by_method_cm⁻¹": {"r²SCAN": 945, "HSE06": 1011, "PBEsol": 940, "RPBE": 918, "r²SCAN with harder PAW files at 950 eV": 945}, "methods'_range_as_%_of_their_mean": 9.7}], "light_atoms_in_r²SCAN": [{"atom": "N#1", "neighbours_Å": {"O#2": 1.434, "O#3": 1.468, "Ga#4": 1.959, "Zr#5": 2.424, "Zr#6": 2.825}, "principal_axes": [{"axis": "-0.70 -0.17 -0.70", "force_constant_eV/Å²": 32.0, "own_wavenumber_cm⁻¹": 788, "quartiles_cm⁻¹": [490, 950, 950]}, {"axis": "0.07 -0.98 0.17", "force_constant_eV/Å²": 18.5, "own_wavenumber_cm⁻¹": 600, "quartiles_cm⁻¹": [320, 620, 770]}, {"axis": "-0.71 0.07 0.70", "force_constant_eV/Å²": 16.9, "own_wavenumber_cm⁻¹": 572, "quartiles_cm⁻¹": [420, 600, 650]}]}], "bonds_by_method_Å": {"mean from N#1 to O#2 and O#3": {"r²SCAN": 1.451, "HSE06": 1.428, "PBEsol": 1.442, "RPBE": 1.459, "r²SCAN with harder PAW files at 950 eV": 1.45}}, "host_crystal": {"primitive_cell_Å": ["0.0000 5.0511 0.0000", "-0.0077 0.0000 5.0781", "5.2654 0.0000 -0.0080"], "supercell_matrices": {"96 sites": [[0, 0, 2], [1, 2, 0], [-2, 0, 1]]}}, "run_times": ["r²SCAN relaxation, force constants and local modes, in VASP, in the small cell (96 atoms): 6,183 s on 16 vCPUs (AMD EPYC).", "HSE06 relaxation and displacements, in VASP, in the small cell (96 atoms): 4,510 s on 32 vCPUs (Intel Xeon).", "PBEsol relaxation and displacements, in VASP, in the small cell (96 atoms): 1,222 s on 16 vCPUs (AMD EPYC).", "RPBE relaxation and displacements, in VASP, in the small cell (96 atoms): 727 s on 16 vCPUs (Intel Xeon).", "r²SCAN relaxation and displacements, in VASP, in the small cell, with harder PAW files at 950 eV (96 atoms): 5,422 s on 16 vCPUs (AMD EPYC).", "r²SCAN single point at another spin, in VASP, in the small cell (96 atoms): 332 s on 16 vCPUs (AMD EPYC)."]}